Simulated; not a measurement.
{"formula": "Mg8In3", "space_group": "P-1", "property": "orbital make-up of the electronic states", "method": {"name": "r²SCAN, with Löwdin's projections of the states", "program": "our DFT code", "known_error": "In our tests on 61 crystals, our DFT code and VASP agreed within 0.05 eV on a centre and 1 point on a share nine times in ten, but another choice of orbitals often changes a share by 10 to 60% of itself, and typically moves a centre by 0.1 eV, or by 0.3 for an early metal's d and 0.7 for a metal's p."}, "notes": ["Our DFT code projects the states on free atoms' orbitals, made orthogonal by Löwdin's method, and our own script averages over energy, so counts and shares are approximate.", "A shell's centre is the mean energy of the middle 80% of its filled states, over all its element's atoms, and its marks are the means around their 10% and 90% points. Its count includes its share of the bonds, so a formally empty shell has one too.", "Energies are from the Fermi level, and states are counted down to −17 eV. A shell may have gaps between its marks, so its centre is a mean and needn't be a level. Weight in a distant band can pull a mark far out, and the centre too.", "Densities of states are of both spins, and are converged to about 5%, except beside narrow peaks and in dips. Those at the Fermi level are averaged over about 0.1 eV, so beside a steep edge they take in its tail.", "These states are calculated without spin–orbit coupling, which would split In 5p."], "caution": "Some of these results are doubtful; see the notes after them.", "values": {"filled_shells": {"In 5s": {"electrons_per_atom": 1.6, "centre_eV": -6.01, "lower_mark_eV": -7.8, "upper_mark_eV": -2.4}, "In 5p": {"electrons_per_atom": 3.9, "centre_eV": -2.53, "lower_mark_eV": -4.8, "upper_mark_eV": -0.6}}, "states_at_the_fermi_level_per_eV_per_atom": 0.33, "mean_states_per_eV_per_atom_in_ranges_from_the_fermi_level": {"−1.5 to 0 eV": 0.34, "−0.3 to 0 eV": 0.32, "0 to 0.3 eV": 0.34, "0 to 1.5 eV": 0.38}, "shares_at_the_fermi_level_percent": {"In 5p": 39, "In 5s": 4, "the rest": 57}, "states_at_the_fermi_level_per_eV_per_atom_of_its_element": {"In 5s": 0.052, "In 5p": 0.47}}, "structure": {"cell": {"a": 8.352, "b": 8.472, "c": 8.589, "alpha": 69.65, "beta": 77.09, "gamma": 61.59}, "sites": [["Mg", "2i", 0.0073, 0.1015, 0.6378], ["Mg", "2i", 0.0382, 0.6211, 0.1123], ["Mg", "2i", 0.1031, 0.6668, 0.711], ["Mg", "2i", 0.3116, 0.9838, 0.1194], ["Mg", "2i", 0.3153, 0.2185, 0.3369], ["Mg", "2i", 0.3232, 0.1626, 0.7144], ["Mg", "2i", 0.3514, 0.7195, 0.891], ["Mg", "2i", 0.3849, 0.5576, 0.3354], ["In", "1a", 0, 0, 0], ["In", "1g", 0, 0.5, 0.5], ["In", "2i", 0.3463, 0.8366, 0.5033], ["In", "2i", 0.337, 0.3417, 0.9582]], "relaxed_in": "r²SCAN", "starting_structure": "a guess, made by putting other elements into another crystal's structure, and relaxing or resizing it with learned potentials"}, "ground_state": {"method": "r²SCAN", "program": "our DFT code", "energy_above_hull_meV_per_atom": 15, "magnetic_order": "none"}, "notes_on_the_results": {"notes": ["Within 1.5 eV of the Fermi level the density of states, per eV and atom and averaged over about 0.1 eV, is highest (0.44) at the upper end of that range. Within 1.5 eV of the Fermi level it is lowest (0.31) at −0.10 eV.", "The rest of the states lies in shells that aren't named, such as most elements' outer s, or in no orbital, as between the atoms. At the Fermi level it is so large that the named shells are a poor description. Most metals' empty p shells aren't projected on, so their neighbours' counts and shares take in part of that weight."]}, "run_times": {"this_property": ["Our DFT code, r²SCAN single point with density of states (22 atoms, 5×5×5 k-mesh, 648-point k-mesh for the density of states): 4.0 min on 16 vCPUs (Intel Xeon)."]}}